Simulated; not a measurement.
{"material": "amorphous Si₄₈Mg₃₉Ta₁₃ oxide", "family": "silicate, aluminate and oxynitride glasses", "design": {"Al": 0, "Mg": 39, "Sr": 0, "La": 0, "Y": 0, "Sc": 0, "Ta": 13, "Ti": 0, "nitrogen": 0}, "nominal_atomic_percent": {"Si": 17.94, "Mg": 14.58, "Ta": 4.86, "O": 62.62}, "method": "One small cell of this glass, which a learned potential quenched from the melt. r²SCAN in the DFT code relaxed the atoms without spin, in a cell whose volume the potential had set, and HSE06 was run on the result. A gap lies between a cell's highest filled and lowest empty levels at Γ, so tail and defect states count. The formation energy is from the elements' crystals and O₂ and N₂ molecules, with no correction. The quench is many orders of magnitude faster than any real melt's, and the glass has no hydrogen or pores, so a deposited film may be denser or lighter. This composition may crystallise or unmix when it is really melted.", "check_against_measurements": "None of these values has been checked against measurements.", "atoms_in_the_cell": {"Mg": 12, "O": 52, "Si": 15, "Ta": 4}, "shows_crystalline_order": false, "formation_energy_ev_per_atom": -2.942, "r2scan_gap_ev": 3.904, "hse06_gap_ev": 5.096, "relaxation": {"converged": true, "steps": 8, "energy_change_ev": -0.116, "largest_force_left_ev_per_angstrom": 0.033}, "structure_from_the_learned_potential": {"cubic_cell_side_angstrom": 10.369, "positions_angstrom": {"Mg": [[0.676, 6.444, 9.777], [1.008, 5.378, 4.654], [3.471, 3.998, 9.534], [7.289, 0.979, 7.283], [2.139, 7.172, 2.392], [5.019, 6.595, 8.296], [9.573, 0.415, 5.597], [3.427, 4.749, 3.142], [6.487, 4.274, 7.259], [1.721, 9.271, 9.866], [8.809, 3.044, 4.191], [6.762, 5.932, 3.851]], "O": [[1.523, 0.714, 1.804], [6.552, 6.052, 1.46], [3.46, 10.003, 0.144], [6.594, 2.157, 3.81], [5.867, 0.101, 9.429], [6.813, 1.071, 1.43], [6.601, 7.661, 4.774], [2.77, 4.643, 5.105], [4.34, 8.566, 8.36], [8.254, 4.656, 3.029], [2.902, 8.642, 6.125], [0.245, 8.773, 5.991], [4.583, 5.654, 9.963], [6.876, 6.173, 8.159], [4.584, 5.073, 7.136], [1.591, 7.294, 4.284], [8.524, 4.401, 7.593], [3.937, 6.5, 2.058], [0.866, 0.966, 6.497], [4.729, 2.536, 0.163], [9.152, 9.41, 7.99], [9.117, 5.904, 9.713], [9.979, 1.305, 3.778], [1.84, 5.02, 10.359], [6.155, 9.957, 3.619], [9.221, 9.256, 0.208], [6.355, 2.529, 8.22], [0.586, 0.407, 9.259], [1.036, 7.926, 0.88], [2.89, 3.235, 7.491], [5.296, 9.71, 6.156], [3.235, 0.414, 7.669], [1.67, 9.946, 4.125], [2.472, 3.256, 1.85], [6.974, 4.258, 5.333], [2.36, 2.173, 9.809], [7.467, 3.634, 0.296], [5.28, 4.495, 3.466], [8.686, 2.126, 6.289], [8.288, 1.1, 9.266], [10.1, 4.108, 5.433], [4.412, 1.205, 2.484], [10.092, 4.057, 1.218], [4.696, 2.925, 5.575], [0.991, 7.959, 8.519], [5.289, 8.06, 0.308], [7.734, 10.037, 5.758], [9.366, 6.847, 7.281], [10.044, 9.313, 2.659], [0.292, 3.086, 7.959], [9.112, 6.958, 1.704], [1.474, 5.331, 2.682]], "Si": [[9.574, 3.405, 6.808], [3.94, 9.508, 7.003], [0.595, 0.246, 3.066], [3.669, 4.025, 6.293], [1.296, 4.349, 1.377], [9.851, 8.337, 1.401], [6.003, 0.958, 2.812], [10.159, 8.241, 7.465], [8.438, 5.902, 8.233], [6.504, 9.228, 5.06], [5.077, 6.51, 0.891], [9.384, 10.314, 9.349], [4.812, 9.344, 9.811], [5.846, 3.438, 4.524], [1.641, 8.659, 5.11]], "Ta": [[8.353, 5.098, 1.229], [6.549, 2.029, 10.064], [3.131, 1.535, 1.071], [1.68, 1.696, 7.936]]}}, "structure_relaxed_by_dft": {"cubic_cell_side_angstrom": 10.369, "positions_angstrom": {"Mg": [[0.673, 6.432, 9.802], [1.021, 5.362, 4.631], [3.464, 3.976, 9.516], [7.305, 1.009, 7.296], [2.166, 7.176, 2.393], [5.031, 6.591, 8.234], [9.569, 0.419, 5.605], [3.454, 4.754, 3.137], [6.499, 4.271, 7.268], [1.697, 9.282, 9.887], [8.733, 3.056, 4.238], [6.782, 5.912, 3.993]], "O": [[1.513, 0.689, 1.814], [6.555, 6.036, 1.332], [3.449, 10.012, 0.129], [6.604, 2.152, 3.813], [5.853, 0.116, 9.413], [6.822, 1.069, 1.429], [6.613, 7.661, 4.852], [2.77, 4.622, 5.087], [4.329, 8.564, 8.341], [8.205, 4.668, 3.032], [2.887, 8.65, 6.128], [0.232, 8.743, 5.995], [4.553, 5.664, 9.902], [6.884, 6.144, 8.157], [4.613, 5.075, 7.063], [1.598, 7.298, 4.284], [8.538, 4.393, 7.606], [3.95, 6.474, 2.016], [0.872, 0.945, 6.517], [4.747, 2.512, 0.193], [9.147, 9.41, 7.988], [9.127, 5.915, 9.712], [9.97, 1.315, 3.798], [1.84, 4.994, 10.361], [6.158, 9.935, 3.614], [9.269, 9.253, 0.201], [6.36, 2.538, 8.226], [0.583, 0.418, 9.238], [1.043, 7.923, 0.903], [2.916, 3.237, 7.492], [5.276, 9.721, 6.143], [3.236, 0.433, 7.678], [1.638, 9.951, 4.144], [2.473, 3.247, 1.859], [6.998, 4.217, 5.342], [2.374, 2.182, 9.833], [7.457, 3.627, 0.311], [5.3, 4.517, 3.496], [8.717, 2.136, 6.298], [8.29, 1.099, 9.264], [10.079, 4.136, 5.417], [4.423, 1.204, 2.485], [10.077, 4.093, 1.241], [4.696, 2.91, 5.553], [0.973, 7.953, 8.538], [5.265, 8.074, 0.29], [7.719, 10.076, 5.762], [9.352, 6.841, 7.271], [10.013, 9.321, 2.676], [0.345, 3.117, 7.914], [9.126, 6.951, 1.724], [1.505, 5.332, 2.671]], "Si": [[9.59, 3.427, 6.797], [3.93, 9.529, 6.998], [0.57, 0.253, 3.079], [3.678, 4.008, 6.27], [1.288, 4.347, 1.379], [9.855, 8.334, 1.412], [6.017, 0.949, 2.812], [10.147, 8.23, 7.474], [8.445, 5.893, 8.245], [6.507, 9.239, 5.072], [5.067, 6.51, 0.832], [9.384, 10.313, 9.342], [4.803, 9.359, 9.791], [5.85, 3.425, 4.525], [1.627, 8.66, 5.12]], "Ta": [[8.318, 5.111, 1.242], [6.553, 2.031, 10.067], [3.125, 1.539, 1.083], [1.676, 1.701, 7.932]]}}, "run_times": ["a learned potential's quench at 7 K/ps in LAMMPS, 4 melts to a run, 4 runs (399 to 402 atoms): 3,949 to 3,991 s each on 4 vCPUs (AMD EPYC).", "a learned potential's quench of 6 small cells in LAMMPS (80 atoms): 281 s on 4 vCPUs (Intel Xeon).", "r²SCAN relaxation, 6 runs (78 to 83 atoms): 25 to 115 s each on 16 vCPUs (AMD EPYC, Intel Xeon).", "r²SCAN single point, 6 runs (78 to 83 atoms): 6 to 27 s each on 16 vCPUs (AMD EPYC, Intel Xeon).", "HSE06 single point, 6 runs (78 to 83 atoms): 13 to 38 s each on 16 vCPUs (AMD EPYC, Intel Xeon)."]}